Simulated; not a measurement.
{"title": "Ordered monolayers of R–SH (R = octadecyl) on bare Au(111)", "method": "Plane-wave PAW DFT in VASP 6.6.1, at 0 K with no vibrations. rev-vdW-DF2 relaxed the structures, and r²SCAN+rVV10, optB88-vdW and BEEF-vdW are single points on those. The three vdW-DFs use VASP's recommended PAW datasets at 500 eV, and r²SCAN+rVV10 harder ones at 600 eV. The single points have real-space projectors, a dipole correction and on a metal a finer mesh of k-points than the relaxations. Smearing is Gaussian, of 0.15 eV on a metal and otherwise 0.03, and energies are extrapolated to none. At each density, rigid molecules with extended chains were packed from random starts, the learned potential PET-MAD-S with D3 relaxed and varied the best of those, and DFT relaxed the lowest few. The free molecule is the lowest of up to four conformers, with its chain extended.", "known_errors": "This kind of calculation missed our marks against measured monolayers, each of which was compared at its measured density, or else at the one with the lowest energy per molecule. For 33 layers the change of work function was off by 0.5 to 0.6 eV (69 to 87%, by the functional), mostly too negative, which is about as poor as guessing one value. Only 8 of those were measured from a clean face, and there rev-vdW-DF2 was off by 0.4 eV (56%). The tilts of 22 were off by 23° (109%), mostly too large. The thicknesses of 13 were off by 18%, and the densities of 18 by 19%, both mostly too small. The energies are unchecked. A second, harder search of 55 random layers found a packing over 0.1 eV lower for 3 of them, by up to 0.3 eV (16%). It moved their changes of work function, which depend strongly on the packing, by about 0.14 eV (12%) on average, and by up to 1.6 eV. Finer k-points moved 16 layers' energies by at most 0.02 eV (0.3% on average). The layer is a perfect crystal with at most three molecules in its cell, on a flat face. So small a cell can space the heads unevenly, which overstates a layer's crowding. A real layer has disordered chains, domains and pinholes, and may rebuild the face, as thiolates do on Cu, Ag and Au by binding adatoms. The search started from the stated form of the head, with acidic protons free to move, so another form may be lower. No barrier to forming the layer, or to its falling apart, was calculated. The energies leave out the entropy that a gas loses on binding, and any solvent, so they don't by themselves say which density forms. ", "face": {"name": "bare Au(111)", "made": "The slab was cut from the bulk crystal, with 4 atomic layers. The lowest 2 are held at the bulk's places. It keeps the lattice constants of r²SCAN+rVV10, and was relaxed again in each layer's own cell.", "caveat": "The slab lacks the real face's herringbone reconstruction."}, "molecule": {"formula": "C₁₈H₃₈S", "smiles": "SCCCCCCCCCCCCCCCCCC", "R": "octadecyl"}, "equation": "R–SH → RS* + ½ H₂", "notation": "* marks what is on the face, and a negative energy is downhill from the clean face and the gas. A tilt is from the face's normal, and the thickness runs from the clean face's highest atom to each molecule's highest, both other than H, and is averaged over the cell's molecules. The change of work function is that of the vacuum level over the face, against that under the slab.", "layers": [{"molecules_per_nm²": 5.49, "area_per_molecule_Å²": 18.2, "molecules_in_the_cell": 2, "k_points": "6×9", "energy_of_the_equation_per_molecule_eV": {"rev-vdW-DF2": -1.91, "r²SCAN+rVV10": -1.99, "optB88-vdW": -2.49, "BEEF-vdW": -0.98}, "energy_per_area_in_rev-vdW-DF2_eV_per_nm²": -10.5, "change_of_work_function_eV": {"rev-vdW-DF2": -1.65, "r²SCAN+rVV10": -1.55, "optB88-vdW": -1.59, "BEEF-vdW": -1.4}, "work_function_of_the_clean_slab_eV": {"rev-vdW-DF2": 5.48, "r²SCAN+rVV10": 5.28, "optB88-vdW": 5.49, "BEEF-vdW": 5.37}, "tilt_of_each_tail_degrees": [21, 21], "thickness_Å": 23.4, "gauche_bonds_within_the_cell's_tails": 0, "each_molecule's_bonds_to_the_face_Å": ["S–Au 2.49, S–Au 2.51", "S–Au 2.48, S–Au 2.50"], "packings_relaxed_with_the_potential": 80, "DFT's_other_packings_above_it_eV_per_molecule": [0.01, 0.05]}, {"molecules_per_nm²": 4.58, "area_per_molecule_Å²": 21.8, "molecules_in_the_cell": 1, "k_points": "9×9", "energy_of_the_equation_per_molecule_eV": {"rev-vdW-DF2": -2.03, "r²SCAN+rVV10": -2.11, "optB88-vdW": -2.63, "BEEF-vdW": -1.28}, "energy_per_area_in_rev-vdW-DF2_eV_per_nm²": -9.3, "change_of_work_function_eV": {"rev-vdW-DF2": -1.44, "r²SCAN+rVV10": -1.34, "optB88-vdW": -1.45, "BEEF-vdW": -1.21}, "work_function_of_the_clean_slab_eV": {"rev-vdW-DF2": 5.44, "r²SCAN+rVV10": 5.25, "optB88-vdW": 5.48, "BEEF-vdW": 5.33}, "tilt_of_each_tail_degrees": [38], "thickness_Å": 20.5, "gauche_bonds_within_the_cell's_tails": 0, "each_molecule's_bonds_to_the_face_Å": ["S–Au 2.48, S–Au 2.50"], "packings_relaxed_with_the_potential": 58, "DFT's_other_packings_above_it_eV_per_molecule": [0.08, 0.14]}, {"molecules_per_nm²": 3.92, "area_per_molecule_Å²": 25.5, "molecules_in_the_cell": 2, "k_points": "4×9", "energy_of_the_equation_per_molecule_eV": {"rev-vdW-DF2": -2.04, "r²SCAN+rVV10": -2.15, "optB88-vdW": -2.6, "BEEF-vdW": -1.15}, "energy_per_area_in_rev-vdW-DF2_eV_per_nm²": -8.0, "change_of_work_function_eV": {"rev-vdW-DF2": -1.46, "r²SCAN+rVV10": -1.37, "optB88-vdW": -1.42, "BEEF-vdW": -1.25}, "work_function_of_the_clean_slab_eV": {"rev-vdW-DF2": 5.49, "r²SCAN+rVV10": 5.3, "optB88-vdW": 5.51, "BEEF-vdW": 5.39}, "tilt_of_each_tail_degrees": [48, 48], "thickness_Å": 17.5, "gauche_bonds_within_the_cell's_tails": 0, "each_molecule's_bonds_to_the_face_Å": ["S–Au 2.46, S–Au 2.48", "S–Au 2.46, S–Au 2.49"], "packings_relaxed_with_the_potential": 80, "DFT's_other_packings_above_it_eV_per_molecule": [0.09, 0.22]}], "between_the_densities": {"molecules_per_nm²_with_the_lowest_energy_per_molecule": {"rev-vdW-DF2": 3.92, "r²SCAN+rVV10": 3.92, "optB88-vdW": 4.58, "BEEF-vdW": 4.58}, "one_density_is_within_0.05_eV_of_the_lowest_in_every_method": true, "energy_of_each_added_molecule_eV": {"from 3.92 to 4.58 per nm²": {"rev-vdW-DF2": -2.0, "r²SCAN+rVV10": -1.8, "optB88-vdW": -2.8, "BEEF-vdW": -2.1}, "from 4.58 to 5.49 per nm²": {"rev-vdW-DF2": -1.3, "r²SCAN+rVV10": -1.4, "optB88-vdW": -1.8, "BEEF-vdW": 0.5}}, "note": "An added molecule's energy is a small difference between two layers, which magnifies their errors several times."}, "structure_of_one_layer": {"molecules_per_nm²": 4.58, "cell_Å": [[-0.0, 5.022, 0.0], [-4.349, -2.511, 0.0], [0.0, 0.0, 48.0]], "atoms_Å": ["Au -2.90 1.67 1.00 held", "Au -1.45 0.84 3.37 held", "Au 0.02 -0.07 5.78", "Au -2.98 1.67 8.29", "Au -1.45 -0.84 1.00 held", "Au 0.00 3.35 3.37 held", "Au -2.87 -0.00 5.73", "Au -1.47 -0.94 8.28", "Au 0.00 1.67 1.00 held", "Au -2.90 -1.67 3.37 held", "Au -1.49 2.53 5.78", "Au -0.01 1.65 7.99", "S -2.05 0.48 10.26", "C -3.36 -0.45 11.17", "C -2.79 -1.00 12.47", "C -3.80 -1.91 13.18", "C -3.28 -2.46 14.51", "C -4.26 -3.41 15.19", "C -3.76 -3.95 16.54", "C -4.75 -4.91 17.21", "C -4.26 -5.44 18.55", "C -5.24 -6.40 19.23", "C -4.74 -6.93 20.57", "C -5.72 -7.89 21.25", "C -5.22 -8.43 22.59", "C -6.21 -9.38 23.26", "C -5.73 -9.91 24.61", "C -6.72 -10.86 25.28", "C -6.25 -11.38 26.64", "C -7.25 -12.34 27.29", "C -6.79 -12.84 28.66", "H -4.20 0.25 11.35", "H -3.72 -1.26 10.53", "H -2.48 -0.18 13.14", "H -1.88 -1.59 12.25", "H -4.07 -2.74 12.51", "H -4.74 -1.35 13.36", "H -3.04 -1.62 15.19", "H -2.32 -2.99 14.34", "H -5.23 -2.89 15.35", "H -4.49 -4.26 14.52", "H -2.80 -4.48 16.38", "H -3.54 -3.11 17.22", "H -4.96 -5.75 16.53", "H -5.72 -4.39 17.35", "H -3.29 -5.97 18.40", "H -4.04 -4.60 19.23", "H -5.45 -7.25 18.55", "H -6.21 -5.89 19.38", "H -3.76 -7.44 20.42", "H -4.53 -6.09 21.25", "H -6.68 -7.37 21.40", "H -5.93 -8.74 20.57", "H -4.25 -8.94 22.45", "H -5.01 -7.57 23.27", "H -6.41 -10.23 22.59", "H -7.18 -8.87 23.40", "H -5.52 -9.06 25.29", "H -4.75 -10.42 24.48", "H -7.69 -10.35 25.39", "H -6.91 -11.72 24.60", "H -5.28 -11.90 26.52", "H -6.06 -10.53 27.32", "H -7.43 -13.20 26.62", "H -8.23 -11.83 27.39", "H -7.52 -13.53 29.11", "H -6.66 -12.00 29.37", "H -5.83 -13.36 28.59"]}, "run_times": ["rev-vdW-DF2 relaxation of a molecule in VASP, with the learned potential PET-MAD-S choosing the steps, 2 runs (57 atoms): 484 to 577 s each on 32 vCPUs (AMD EPYC).", "single points of a molecule in VASP, in rev-vdW-DF2, optB88-vdW, BEEF-vdW (57 atoms): 556 s on 32 vCPUs (AMD EPYC).", "single points of a molecule in VASP, in r²SCAN+rVV10 (57 atoms): 564 s on 32 vCPUs (AMD EPYC).", "rev-vdW-DF2 relaxation of a molecule in VASP, with the learned potential PET-MAD-S choosing the steps (2 atoms): 160 s on 8 vCPUs (AMD EPYC).", "single points of a molecule in VASP, in rev-vdW-DF2, optB88-vdW, BEEF-vdW (2 atoms): 206 s on 8 vCPUs (AMD EPYC).", "single points of a molecule in VASP, in r²SCAN+rVV10 (2 atoms): 183 s on 8 vCPUs (AMD EPYC).", "search over packings with the learned potential PET-MAD-S and D3, 2 runs (132 to 140 atoms): 494 to 932 s each on 32 vCPUs (AMD EPYC, Intel Xeon).", "rev-vdW-DF2 relaxation in VASP, with the learned potential PET-MAD-S choosing the steps, 14 runs (68 to 140 atoms): 1,600 to 34,146 s each on 32 vCPUs (AMD EPYC, Intel Xeon).", "rev-vdW-DF2 relaxation in VASP, with the learned potential PET-MAD-S choosing the steps, 6 runs (12 to 28 atoms): 618 to 1,177 s each on 16 vCPUs (AMD EPYC, Intel Xeon).", "single points in VASP, in rev-vdW-DF2, optB88-vdW, BEEF-vdW, 3 runs (68 to 140 atoms): 1,108 to 4,119 s each on 32 vCPUs (AMD EPYC, Intel Xeon).", "single points in VASP, in r²SCAN+rVV10, 6 runs (12 to 140 atoms): 1,295 to 10,198 s each on 32 vCPUs (AMD EPYC).", "single points in VASP, in rev-vdW-DF2, with spin, 3 runs (68 to 140 atoms): 624 to 1,470 s each on 32 vCPUs (AMD EPYC).", "single points in VASP, in rev-vdW-DF2, optB88-vdW, BEEF-vdW, 3 runs (12 to 28 atoms): 1,122 to 3,078 s each on 16 vCPUs (AMD EPYC, Intel Xeon).", "search over packings with the learned potential PET-MAD-S and D3 (68 atoms): 373 s on 16 vCPUs (AMD EPYC)."]}